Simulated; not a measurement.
{"subject": "Diffusion of Al in place of Ti, with one Ti vacancy, along the Σ11 (113)[1-10] symmetric tilt boundary of TiN (rock salt)", "series": ["Vacancies, alone or with a guest, diffusing along the Σ11 (113)[1-10] symmetric tilt boundary of TiN (rock salt), in which the moving element changes", "Diffusion of Al in place of Ti, with one Ti vacancy, along grain boundaries of TiN (rock salt), in which the boundary changes"], "method": "Plane-wave PAW r²SCAN, at a cutoff of 510 eV, with no spin–orbit coupling, zero-point energy, tunnelling or entropy. The periodic cell has 200 sites and one defect, 9.0 Å from its images. Its size is fixed, as are the atoms at its second boundary, 13.8 Å away. The perfect crystal's cell has 128 sites, and meshes that are about as dense. A learned potential proposed the defect's forms and the hops between them, some of several atoms at once, within about 4.5 Å of the boundary. An optimiser of ours then relaxed on r²SCAN's forces the forms that might be lowest, and the forms and saddles of the lowest routes, aiming at 0.03 eV/Å, on 6 k-points and with a Gaussian smearing of 0.25 eV. Those runs had no spin. It passed by those of the host's hops that the potential, corrected by the case's DFT results, put about 0.3 eV or more under their route's top. Hops in which atoms pass from site to site in a ring round the cell were left out. Each relaxed hop was traced from end to end, in steps that move no atom by more than about 1 Å, so a short one may have no points but its ends and its top. No frequencies were calculated. Each energy is a single point on 27 k-points, with a search for lower electronic states, extrapolated from a smearing of 0.15 eV. There the program solves a few k-points and interpolates to the rest, and the search's trials take a coarser mesh. The other methods are such single points on r²SCAN's deciding structures, on 27 k-points, scaled to their own volume of TiN: PBEsol (480 eV, lengths × 0.9931) and RPBE (480 eV, lengths × 1.01). Lengths, charges and moments are r²SCAN's. A route is a chain of hops that carries Al on without end, at least partly along the named direction, and its migration barrier is its highest point over that defect's lowest form. A guest and its vacancy or extra atom travel together, within about half the cell's width, so routes on which they part are left out. Of the host's atoms only Ti was sent from site to site, so forms and routes with antisites weren't sought, though any that turned up count. They could raise or lower the barrier. Each migration barrier counts from the lowest state in its own cell, so where the boundary binds the mover it can have a higher one than the crystal and still carry more.", "known_errors": "In random cases without a gap, a second search, twice as hard and on another potential, changed the easiest direction's value by 0.03 eV on average (2% of the mean value), and by over 0.1 eV in 4 of 32, and the other direction's by 0.02 eV on average (1% of the mean value), and by over 0.1 eV in 3 of 32. In tests, mostly of metals' grain boundaries, a new search in a cell of about twice the area changed the easiest direction's value by 0.15 eV on average (8% of the mean value), and by over 0.1 eV in 7 of 12, and the other direction's by 0.13 eV on average (6% of the mean value), and by over 0.1 eV in 3 of 11. One ordered boundary or interface at 0 K isn't a real one, which is more disordered and has many routes.", "lab_check": "Too few measurements could be compared to pass or fail our migration barriers in conducting compounds. The mean error of r²SCAN was 1.56 eV for 3 loosely measured activation energies of guests in films of TiN (205% of their size, with all of ours too high). Such measurements disagree widely, and a film may have open gaps between its grains.", "clean_boundary": {"method": "r²SCAN", "crystal": "rock salt", "sigma": 11, "disorientation_deg": 50.48, "energy_J_m2": 2.696, "excess_volume_A": 1.03, "roomiest_hole_radius_A": 2.31, "roomiest_hole_radius_in_the_bulk_A": 1.83, "repeat_in_coincidence_cells": 1, "found_by": "A search of 621 trials on interatomic potentials, ranked by the learned PET-MAD, varied the grains' slide, the boundary's number of atoms and its repeat, at the crystal's composition. r²SCAN relaxed the lowest candidates, and this is the lowest of those that ended soundly, or the simplest that ties with it."}, "doubts": ["Some of these results are doubtful; see the notes after them."], "in_the_perfect_crystal": [{"defect": "Al in place of Ti, with one Ti vacancy", "searched": {"PET-MAD": {"starts": 20, "forms": 4, "paths": 13}, "r²SCAN": {"forms": 4, "paths": 2}}, "forms": [{"form": "A", "Al": {"neighbours_A": {"N": [1.97, 2.03, 2.06, 2.06, 2.06, 2.06]}, "next_atom_beyond_those_A": 2.99, "Voronoi_volume_A3": 8.5, "from_the_nearest_Ti_site_A": 0.01, "Bader_charge_e": 2.54}, "emptiest_Ti_site_before_it_was_emptied": {"neighbours_A": {"N": [2.12, 2.12, 2.12, 2.12, 2.12, 2.12]}, "next_atom_beyond_those_A": 2.99, "Voronoi_volume_A3": 9.5}, "nearest_atom_to_that_site_now_A": 2.17, "Al_to_that_A": 4.24, "over_the_lowest_form_eV": {"r²SCAN": 0.0}}, {"form": "B", "Al": {"neighbours_A": {"N": [2.0, 2.0, 2.05, 2.05, 2.12, 2.13]}, "next_atom_beyond_those_A": 2.91, "Voronoi_volume_A3": 8.7, "from_the_nearest_Ti_site_A": 0.11, "Bader_charge_e": 2.54}, "emptiest_Ti_site_before_it_was_emptied": {"neighbours_A": {"N": [2.12, 2.12, 2.12, 2.12, 2.12, 2.12]}, "next_atom_beyond_those_A": 2.99, "Voronoi_volume_A3": 9.5}, "nearest_atom_to_that_site_now_A": 2.18, "Al_to_that_A": 2.89, "over_the_lowest_form_eV": {"r²SCAN": 0.23}}], "main_hops": [{"hop": 1, "between_forms": ["B", "B"], "atoms_that_move_A": [["Al", 2.78]], "Al_at_the_top": {"neighbours_A": {"N": [1.75, 1.75]}, "next_atom_beyond_those_A": 2.11, "Voronoi_volume_A3": 10.3, "Bader_charge_e": 2.48}, "top_over_its_two_ends_eV": {"r²SCAN": [2.21, 2.21]}, "top_over_the_lowest_form_eV": {"r²SCAN": 2.44}}, {"hop": 2, "between_forms": ["A", "B"], "atoms_that_move_A": [["Ti", 2.84]], "Ti_at_the_top": {"neighbours_A": {"N": [1.87, 1.87, 2.13, 2.14]}, "next_atom_beyond_those_A": 2.47, "Voronoi_volume_A3": 10.9, "Bader_charge_e": 1.81}, "top_over_its_two_ends_eV": {"r²SCAN": [3.81, 3.58]}, "top_over_the_lowest_form_eV": {"r²SCAN": 3.81}}], "lowest_route_in_any_direction": {"hops_in_a_repeat": 6, "repeat_A": 3.0, "highest_hop": 2, "migration_barrier_eV": {"r²SCAN": 3.81, "PBEsol": 3.94, "RPBE": 3.48}}}], "at_the_boundary": [{"defect": "Al in place of Ti, with one Ti vacancy", "searched": {"PET-MAD": {"starts": 104, "forms": 103, "paths": 452}, "r²SCAN": {"forms": 18, "paths": 13, "further_tops_looked_at": 3}}, "forms": [{"form": "A", "Al": {"height_A": 1.07, "neighbours_A": {"N": [1.86, 1.87, 1.88, 2.02]}, "next_atom_beyond_those_A": 2.83, "Voronoi_volume_A3": 11.3, "from_the_nearest_Ti_site_A": 0.34, "Bader_charge_e": 2.48}, "emptiest_Ti_site_before_it_was_emptied": {"height_A": 2.29, "neighbours_A": {"N": [2.01, 2.1, 2.1, 2.12, 2.12]}, "next_atom_beyond_those_A": 2.81, "Voronoi_volume_A3": 11.9}, "nearest_atom_to_that_site_now_A": 2.08, "Al_to_that_A": 2.49, "over_the_lowest_form_eV": {"r²SCAN": 0.0}}, {"form": "B", "Al": {"height_A": 1.03, "neighbours_A": {"N": [1.83, 1.88, 1.93, 1.97]}, "next_atom_beyond_those_A": 2.79, "Voronoi_volume_A3": 11.3, "from_the_nearest_Ti_site_A": 0.08, "Bader_charge_e": 2.44}, "emptiest_Ti_site_before_it_was_emptied": {"height_A": 2.29, "neighbours_A": {"N": [2.01, 2.1, 2.1, 2.12, 2.12]}, "next_atom_beyond_those_A": 2.81, "Voronoi_volume_A3": 11.9}, "nearest_atom_to_that_site_now_A": 2.08, "Al_to_that_A": 4.1, "over_the_lowest_form_eV": {"r²SCAN": 0.04}}, {"form": "C", "Al": {"height_A": 1.07, "neighbours_A": {"N": [1.83, 1.93, 1.94, 1.94]}, "next_atom_beyond_those_A": 2.78, "Voronoi_volume_A3": 11.7, "from_the_nearest_Ti_site_A": 0.06, "Bader_charge_e": 2.45}, "emptiest_Ti_site_before_it_was_emptied": {"height_A": 2.29, "neighbours_A": {"N": [2.01, 2.1, 2.1, 2.12, 2.12]}, "next_atom_beyond_those_A": 2.81, "Voronoi_volume_A3": 11.9}, "nearest_atom_to_that_site_now_A": 2.08, "Al_to_that_A": 3.16, "over_the_lowest_form_eV": {"r²SCAN": 0.17}}, {"form": "D", "Al": {"height_A": 1.03, "neighbours_A": {"N": [1.82, 1.87, 1.95, 1.96]}, "next_atom_beyond_those_A": 2.72, "Voronoi_volume_A3": 11.4, "from_the_nearest_Ti_site_A": 0.18, "Bader_charge_e": 2.47}, "emptiest_Ti_site_before_it_was_emptied": {"height_A": 1.03, "neighbours_A": {"N": [1.88, 2.02, 2.02, 2.08]}, "next_atom_beyond_those_A": 2.81, "Voronoi_volume_A3": 12.4}, "nearest_atom_to_that_site_now_A": 1.93, "Al_to_that_A": 2.94, "over_the_lowest_form_eV": {"r²SCAN": 0.34}}, {"form": "E", "Al": {"height_A": 1.03, "neighbours_A": {"N": [1.82, 1.92, 1.93, 1.95]}, "next_atom_beyond_those_A": 2.76, "Voronoi_volume_A3": 11.3, "from_the_nearest_Ti_site_A": 0.11, "Bader_charge_e": 2.46}, "emptiest_Ti_site_before_it_was_emptied": {"height_A": 1.03, "neighbours_A": {"N": [1.88, 2.02, 2.02, 2.08]}, "next_atom_beyond_those_A": 2.81, "Voronoi_volume_A3": 12.4}, "nearest_atom_to_that_site_now_A": 1.94, "Al_to_that_A": 5.08, "over_the_lowest_form_eV": {"r²SCAN": 0.36}}, {"form": "F", "Al": {"height_A": 0.49, "neighbours_A": {"N": [1.92, 1.92, 1.93]}, "next_atom_beyond_those_A": 2.59, "Voronoi_volume_A3": 13.5, "from_the_nearest_Ti_site_A": 1.62, "Bader_charge_e": 1.84}, "emptiest_Ti_site_before_it_was_emptied": {"height_A": 1.03, "neighbours_A": {"N": [1.88, 2.02, 2.02, 2.08]}, "next_atom_beyond_those_A": 2.81, "Voronoi_volume_A3": 12.4}, "nearest_atom_to_that_site_now_A": 1.63, "Al_to_that_A": 1.63, "over_the_lowest_form_eV": {"r²SCAN": 0.54}}, {"form": "G", "Al": {"height_A": 2.27, "neighbours_A": {"N": [1.97, 1.98, 1.99, 2.08, 2.15]}, "next_atom_beyond_those_A": 2.83, "Voronoi_volume_A3": 11.1, "from_the_nearest_Ti_site_A": 0.11, "Bader_charge_e": 2.39, "moment_muB": 0.07}, "emptiest_Ti_site_before_it_was_emptied": {"height_A": 2.29, "neighbours_A": {"N": [2.01, 2.1, 2.1, 2.12, 2.12]}, "next_atom_beyond_those_A": 2.81, "Voronoi_volume_A3": 11.9}, "nearest_atom_to_that_site_now_A": 2.08, "Al_to_that_A": 2.9, "over_the_lowest_form_eV": {"r²SCAN": 0.78}}, {"form": "H", "Al": {"height_A": 2.34, "neighbours_A": {"N": [1.95, 1.95, 1.99, 2.03, 2.07]}, "next_atom_beyond_those_A": 2.74, "Voronoi_volume_A3": 10.7, "from_the_nearest_Ti_site_A": 0.06, "Bader_charge_e": 2.48}, "emptiest_Ti_site_before_it_was_emptied": {"height_A": 1.03, "neighbours_A": {"N": [1.88, 2.02, 2.02, 2.08]}, "next_atom_beyond_those_A": 2.81, "Voronoi_volume_A3": 12.4}, "nearest_atom_to_that_site_now_A": 1.94, "Al_to_that_A": 4.16, "over_the_lowest_form_eV": {"r²SCAN": 0.79}}, {"form": "I", "Al": {"height_A": 1.01, "neighbours_A": {"N": [1.81, 1.92, 1.94, 1.95]}, "next_atom_beyond_those_A": 2.74, "Voronoi_volume_A3": 11.0, "from_the_nearest_Ti_site_A": 0.19, "Bader_charge_e": 2.46}, "emptiest_Ti_site_before_it_was_emptied": {"height_A": 2.29, "neighbours_A": {"N": [2.01, 2.1, 2.1, 2.12, 2.12]}, "next_atom_beyond_those_A": 2.81, "Voronoi_volume_A3": 11.9}, "nearest_atom_to_that_site_now_A": 2.05, "Al_to_that_A": 4.0, "host_atoms_well_off_their_sites": 1, "over_the_lowest_form_eV": {"r²SCAN": 1.51}}, {"form": "J", "Al": {"height_A": 0.77, "neighbours_A": {"N": [1.83, 1.96, 1.98]}, "next_atom_beyond_those_A": 2.49, "Voronoi_volume_A3": 13.9, "from_the_nearest_Ti_site_A": 1.3, "Bader_charge_e": 2.22}, "emptiest_Ti_site_before_it_was_emptied": {"height_A": 2.29, "neighbours_A": {"N": [2.01, 2.1, 2.1, 2.12, 2.12]}, "next_atom_beyond_those_A": 2.81, "Voronoi_volume_A3": 11.9}, "nearest_atom_to_that_site_now_A": 2.05, "Al_to_that_A": 2.43, "over_the_lowest_form_eV": {"r²SCAN": 1.64}}], "main_hops": [{"hop": 1, "between_forms": ["D", "F"], "atoms_that_move_A": [["Al", 1.62]], "Al_at_the_top": {"height_A": 0.85, "neighbours_A": {"N": [1.82, 1.85, 2.14]}, "next_atom_beyond_those_A": 2.72, "Voronoi_volume_A3": 13.3, "Bader_charge_e": 2.1, "moment_muB": 0.15}, "top_over_its_two_ends_eV": {"r²SCAN": [0.8, 0.6]}, "top_over_the_lowest_form_eV": {"r²SCAN": 1.14}}, {"hop": 2, "between_forms": ["I", "E"], "atoms_that_move_A": [["Ti", 2.13]], "Ti_at_the_top": {"height_A": 1.32, "neighbours_A": {"N": [1.94, 2.09]}, "next_atom_beyond_those_A": 2.43, "Voronoi_volume_A3": 14.0, "Bader_charge_e": 1.68, "moment_muB": 0.82}, "top_over_its_two_ends_eV": {"r²SCAN": [0.95, 2.1]}, "top_over_the_lowest_form_eV": {"r²SCAN": 2.46}}, {"hop": 3, "between_forms": ["C", "J"], "atoms_that_move_A": [["Al", 1.35], ["N", 0.84]], "Al_at_the_top": {"height_A": 1.05, "neighbours_A": {"N": [1.83, 1.93, 1.94, 1.94]}, "next_atom_beyond_those_A": 2.79, "Voronoi_volume_A3": 11.2, "Bader_charge_e": 2.46}, "top_over_its_two_ends_eV": {"r²SCAN": [2.45, 0.98]}, "top_over_the_lowest_form_eV": {"r²SCAN": 2.62}}, {"hop": 4, "between_forms": ["H", "one that isn't listed"], "atoms_that_move_A": [["Ti", 2.23]], "Ti_at_the_top": {"height_A": 1.31, "neighbours_A": {"N": [1.95, 2.02]}, "next_atom_beyond_those_A": 2.51, "Voronoi_volume_A3": 14.0, "Bader_charge_e": 1.69, "moment_muB": 0.77}, "top_over_the_lowest_form_eV": {"r²SCAN": 3.0}}, {"hop": 5, "between_forms": ["H", "G"], "atoms_that_move_A": [["Ti", 2.42]], "Ti_at_the_top": {"height_A": 1.75, "neighbours_A": {"N": [1.91, 1.99]}, "next_atom_beyond_those_A": 2.27, "Voronoi_volume_A3": 13.6, "Bader_charge_e": 1.63}, "top_over_its_two_ends_eV": {"r²SCAN": [2.28, 2.28]}, "top_over_the_lowest_form_eV": {"r²SCAN": 3.06}}], "lowest_route_along_[1-10]": {"hops_in_a_repeat": 10, "repeat_A": {"[1-10]": 2.99, "[33-2]": 0.0}, "highest_hop": 2, "migration_barrier_eV": {"r²SCAN": 2.46, "PBEsol": 2.43, "RPBE": 2.48}}, "lowest_route_along_[33-2]": {"hops_in_a_repeat": 17, "repeat_A": {"[1-10]": 1.5, "[33-2]": 4.96}, "highest_hop": 5, "migration_barrier_eV": {"r²SCAN": 3.06, "PBEsol": 3.0, "RPBE": 2.83}}}], "result": {"in the perfect crystal": {"migration_barrier_eV": {"r²SCAN": 3.81, "PBEsol": 3.94, "RPBE": 3.48}}, "along [1-10]": {"migration_barrier_eV": {"r²SCAN": 2.46, "PBEsol": 2.43, "RPBE": 2.48}}, "along [33-2]": {"migration_barrier_eV": {"r²SCAN": 3.06, "PBEsol": 3.0, "RPBE": 2.83}}, "segregation_energy_eV_negative_if_bound": {"r²SCAN": -0.85, "PBEsol": -0.86, "RPBE": -0.8}, "easiest_top_over_the_lowest_state_in_the_perfect_crystal_eV": {"r²SCAN": 1.61, "PBEsol": 1.57, "RPBE": 1.68}, "easiest_direction_less_the_perfect_crystal_eV": {"r²SCAN": -1.35, "PBEsol": -1.51, "RPBE": -1.0}, "agreement": "The methods agree on the sign. In r²SCAN, PBEsol and RPBE the migration barrier is lower along the boundary. They span 0.51 eV, or 34% of the largest.", "with_the_segregation_energy_counted": {"about": "That difference plus the segregation energy is the change in the activation energy of the flux that this defect carries, while it's dilute and in equilibrium with the perfect crystal. A strongly bound one soon fills its sites, and then gains less. Another defect may carry more.", "easiest_direction_less_the_perfect_crystal_eV": {"r²SCAN": -2.21, "PBEsol": -2.37, "RPBE": -1.8}, "agreement": "The methods agree on the sign. In r²SCAN, PBEsol and RPBE that flux has a lower activation energy along the boundary. They span 0.57 eV, or 24% of the largest."}, "log10_rates": {"about": "The common logarithm of (kT/h) exp(−E/kT), per second, with that migration barrier as E. The prefactor is assumed, and entropies and correlation are left out, so it may be off by a few powers of ten. It's for a defect that is already there.", "at_100_C": {"easiest direction": {"r²SCAN": -20.3, "PBEsol": -19.9, "RPBE": -20.6, "spread": 0.7}, "perfect crystal": {"r²SCAN": -38.6, "PBEsol": -40.3, "RPBE": -34.1, "spread": 6.2}}, "at_400_C": {"easiest direction": {"r²SCAN": -5.3, "PBEsol": -5.0, "RPBE": -5.4, "spread": 0.4}, "perfect crystal": {"r²SCAN": -15.4, "PBEsol": -16.4, "RPBE": -12.9, "spread": 3.5}}}}, "structures": {"of": "Al in place of Ti, with one Ti vacancy, at the boundary, relaxed in r²SCAN", "cell_A": [[7.4815, -4.9627, 0.0], [7.4815, 4.9627, 0.0], [0.0, 0.0, 27.5795]], "boundary_at_z_A": 13.79, "symbols": "N N N N N N N N N N Ti Ti Ti Ti Ti Ti Ti Ti Ti Ti N N N N N N N N N N N N N N N N N N N N N N N N N N N N N N N N N N N N N N N N N N N N N N N N N N N N N N N N N N N N N N N N N N N N N N N N N N N N N N N N N N N N N N N N N N Ti Ti Ti Ti Ti Ti Ti Ti Ti Ti Ti Ti Ti Ti Ti Ti Ti Ti Ti Ti Ti Ti Ti Ti Ti Ti Ti Ti Ti Ti Ti Ti Ti Ti Ti Ti Ti Ti Ti Ti Ti Ti Ti Ti Ti Ti Ti Ti Ti Ti Ti Ti Ti Ti Ti Ti Ti Ti Ti Ti Ti Ti Ti Ti Ti Ti Ti Ti Ti Ti Ti Ti Ti Ti Ti Ti Ti Ti Ti Ti Ti Ti Ti Ti Ti Ti Ti Ti Al", "lowest_form_A": [[0.75, 2.04, 0.84], [2.24, 3.51, 26.06], [3.74, 2.04, 0.84], [5.24, 3.51, 26.06], [6.73, 2.04, 0.84], [8.23, 3.51, 26.06], [9.73, 2.04, 0.84], [11.22, 3.51, 26.06], [12.72, 2.04, 0.84], [14.22, 3.51, 26.06], [2.24, 3.29, 1.51], [0.75, 2.26, 26.55], [5.24, 3.29, 1.51], [3.74, 2.26, 26.55], [8.23, 3.29, 1.51], [6.73, 2.26, 26.55], [11.22, 3.29, 1.51], [9.73, 2.26, 26.55], [14.22, 3.29, 1.51], [12.72, 2.26, 26.55], [3.74, 4.62, 2.04], [2.24, 2.38, 3.27], [0.75, 0.12, 4.57], [3.74, 2.82, 5.85], [2.25, 0.56, 7.12], [2.25, 3.27, 8.4], [0.77, 0.99, 9.7], [3.74, 3.66, 11.17], [2.13, 1.51, 12.31], [3.74, 2.86, 14.51], [0.74, 0.35, 15.79], [2.25, 2.59, 17.02], [3.74, 4.84, 18.3], [0.75, 2.15, 19.63], [2.25, 4.39, 20.88], [2.24, 1.68, 22.15], [3.74, 3.94, 23.45], [0.75, 1.21, 24.75], [6.73, 4.63, 2.04], [5.24, 2.39, 3.27], [3.74, 0.12, 4.57], [6.73, 2.81, 5.87], [5.23, 0.56, 7.12], [5.24, 3.27, 8.4], [3.74, 1.06, 9.61], [6.72, 3.72, 10.99], [5.36, 1.51, 12.31], [6.73, 2.93, 14.63], [3.74, 0.34, 15.8], [5.23, 2.59, 17.02], [6.73, 4.84, 18.32], [3.74, 2.15, 19.63], [5.24, 4.39, 20.88], [5.24, 1.68, 22.15], [6.73, 3.94, 23.45], [3.74, 1.21, 24.75], [9.73, 4.63, 2.04], [8.23, 2.38, 3.28], [6.73, 0.12, 4.57], [9.73, 2.81, 5.88], [8.22, 0.57, 7.12], [8.24, 3.28, 8.39], [6.71, 0.99, 9.7], [9.7, 3.71, 10.97], [8.24, 1.41, 12.3], [9.72, 2.95, 14.61], [6.74, 0.35, 15.79], [8.23, 2.59, 17.04], [9.73, 4.84, 18.32], [6.73, 2.15, 19.63], [8.23, 4.39, 20.88], [8.23, 1.68, 22.15], [9.72, 3.94, 23.45], [6.73, 1.21, 24.75], [12.72, 4.62, 2.04], [11.22, 2.38, 3.28], [9.73, 0.12, 4.57], [12.72, 2.81, 5.88], [11.22, 0.57, 7.13], [11.22, 3.28, 8.4], [9.73, 1.01, 9.7], [12.75, 3.71, 10.97], [11.22, 1.46, 12.26], [12.72, 2.95, 14.61], [9.73, 0.35, 15.77], [11.22, 2.59, 17.03], [12.72, 4.84, 18.32], [9.73, 2.15, 19.63], [11.22, 4.39, 20.88], [11.22, 1.68, 22.14], [12.72, 3.94, 23.45], [9.73, 1.21, 24.75], [15.71, 4.63, 2.04], [14.21, 2.38, 3.28], [12.72, 0.12, 4.57], [15.71, 2.81, 5.87], [14.22, 0.57, 7.12], [14.21, 3.28, 8.39], [12.72, 1.01, 9.7], [15.72, 3.72, 10.99], [14.21, 1.41, 12.3], [15.72, 2.93, 14.63], [12.71, 0.35, 15.77], [14.21, 2.59, 17.04], [15.71, 4.84, 18.32], [12.72, 2.15, 19.63], [14.22, 4.39, 20.88], [14.22, 1.68, 22.15], [15.71, 3.94, 23.45], [12.72, 1.21, 24.75], [0.75, 0.98, 2.57], [3.74, 3.74, 3.98], [2.24, 1.48, 5.17], [2.24, 4.18, 6.5], [0.77, 1.91, 7.78], [3.74, 4.58, 9.04], [2.28, 2.37, 10.3], [0.79, 0.16, 11.53], [2.25, 1.68, 15.27], [3.74, 3.99, 16.26], [0.75, 1.23, 17.74], [2.25, 3.49, 18.93], [2.24, 0.79, 20.23], [3.74, 3.04, 21.53], [0.75, 0.35, 22.82], [2.24, 2.52, 24.06], [3.74, 4.77, 25.29], [3.74, 0.98, 2.57], [6.74, 3.74, 3.98], [5.24, 1.48, 5.17], [5.24, 4.18, 6.5], [3.74, 1.93, 7.72], [6.75, 4.59, 9.07], [5.2, 2.37, 10.3], [6.81, 2.7, 12.77], [5.24, 1.68, 15.27], [6.74, 4.0, 16.33], [3.74, 1.23, 17.74], [5.23, 3.48, 18.93], [5.24, 0.79, 20.23], [6.73, 3.04, 21.53], [3.74, 0.35, 22.82], [5.24, 2.52, 24.06], [6.73, 4.77, 25.29], [6.73, 0.98, 2.57], [9.73, 3.74, 3.98], [8.23, 1.48, 5.17], [8.23, 4.17, 6.49], [6.72, 1.91, 7.78], [9.77, 4.63, 9.12], [8.18, 2.38, 10.27], [6.69, 0.16, 11.53], [9.7, 2.7, 12.73], [8.24, 1.69, 15.28], [9.72, 4.0, 16.33], [6.73, 1.23, 17.74], [8.23, 3.49, 18.93], [8.23, 0.78, 20.23], [9.73, 3.04, 21.53], [6.73, 0.35, 22.82], [8.23, 2.52, 24.06], [9.72, 4.77, 25.29], [9.72, 0.98, 2.57], [12.72, 3.74, 3.98], [11.22, 1.49, 5.18], [11.22, 4.18, 6.49], [9.72, 1.91, 7.8], [12.68, 4.63, 9.12], [11.22, 2.49, 10.33], [9.74, 0.2, 11.5], [12.75, 2.7, 12.73], [11.22, 1.7, 15.27], [12.72, 4.0, 16.33], [9.73, 1.23, 17.73], [11.22, 3.48, 18.93], [11.22, 0.78, 20.23], [12.72, 3.04, 21.53], [9.73, 0.35, 22.82], [11.22, 2.52, 24.06], [12.72, 4.77, 25.29], [12.72, 0.98, 2.57], [15.7, 3.74, 3.98], [14.21, 1.48, 5.17], [14.21, 4.17, 6.49], [12.72, 1.91, 7.8], [15.69, 4.59, 9.07], [14.26, 2.38, 10.27], [12.7, 0.2, 11.5], [15.63, 2.7, 12.77], [14.21, 1.69, 15.28], [15.71, 4.0, 16.33], [12.71, 1.23, 17.73], [14.22, 3.49, 18.93], [14.21, 0.78, 20.23], [15.71, 3.04, 21.53], [12.72, 0.35, 22.82], [14.22, 2.52, 24.06], [15.71, 4.77, 25.29], [3.74, 2.37, 12.72]], "top_of_the_easiest_route_A": [[0.75, 2.04, 0.84], [2.24, 3.51, 26.06], [3.74, 2.04, 0.84], [5.24, 3.51, 26.06], [6.73, 2.04, 0.84], [8.23, 3.51, 26.06], [9.73, 2.04, 0.84], [11.22, 3.51, 26.06], [12.72, 2.04, 0.84], [14.22, 3.51, 26.06], [2.24, 3.29, 1.51], [0.75, 2.26, 26.55], [5.24, 3.29, 1.51], [3.74, 2.26, 26.55], [8.23, 3.29, 1.51], [6.73, 2.26, 26.55], [11.22, 3.29, 1.51], [9.73, 2.26, 26.55], [14.22, 3.29, 1.51], [12.72, 2.26, 26.55], [3.74, 4.62, 2.04], [2.25, 2.37, 3.29], [0.76, 0.1, 4.59], [3.76, 2.79, 5.9], [2.26, 0.54, 7.13], [2.27, 3.24, 8.43], [0.78, 1.01, 9.65], [3.76, 3.63, 11.18], [2.29, 1.31, 12.43], [3.73, 2.95, 14.52], [0.71, 0.41, 15.73], [2.22, 2.65, 16.99], [3.71, 4.89, 18.26], [0.73, 2.19, 19.59], [2.23, 4.43, 20.84], [2.23, 1.7, 22.13], [3.73, 3.96, 23.44], [0.74, 1.22, 24.73], [6.74, 4.62, 2.06], [5.24, 2.37, 3.29], [3.75, 0.1, 4.58], [6.75, 2.79, 5.9], [5.26, 0.54, 7.14], [5.27, 3.24, 8.43], [3.75, 0.97, 9.71], [6.84, 3.68, 11.12], [5.2, 1.35, 12.32], [6.7, 3.0, 14.56], [3.71, 0.41, 15.76], [5.2, 2.65, 17.0], [6.7, 4.9, 18.28], [3.72, 2.19, 19.6], [5.22, 4.43, 20.85], [5.22, 1.7, 22.12], [6.72, 3.96, 23.44], [3.73, 1.22, 24.73], [9.73, 4.62, 2.05], [8.24, 2.37, 3.29], [6.74, 0.1, 4.59], [9.74, 2.78, 5.91], [8.25, 0.54, 7.16], [8.26, 3.23, 8.45], [6.75, 0.95, 9.73], [9.76, 3.7, 11.04], [8.16, 1.3, 12.33], [9.63, 3.07, 14.49], [6.71, 0.41, 15.75], [8.2, 2.65, 16.97], [9.7, 4.89, 18.28], [6.71, 2.19, 19.59], [8.21, 4.43, 20.85], [8.21, 1.7, 22.12], [9.72, 3.96, 23.43], [6.73, 1.22, 24.73], [12.72, 4.62, 2.05], [11.23, 2.37, 3.29], [9.74, 0.1, 4.59], [12.73, 2.78, 5.9], [11.24, 0.54, 7.16], [11.23, 3.23, 8.44], [9.75, 0.96, 9.77], [12.72, 3.65, 11.02], [11.32, 1.33, 12.31], [12.67, 3.01, 14.56], [9.7, 0.42, 15.7], [11.18, 2.65, 16.96], [12.69, 4.89, 18.29], [9.7, 2.19, 19.59], [11.2, 4.43, 20.85], [11.21, 1.7, 22.12], [12.71, 3.96, 23.44], [9.72, 1.22, 24.73], [15.72, 4.62, 2.05], [14.22, 2.37, 3.28], [12.73, 0.1, 4.6], [15.72, 2.8, 5.87], [14.24, 0.53, 7.16], [14.24, 3.24, 8.42], [12.75, 0.94, 9.75], [15.75, 3.66, 11.06], [14.22, 1.31, 12.43], [15.69, 2.99, 14.56], [12.67, 0.42, 15.73], [14.18, 2.64, 16.99], [15.69, 4.89, 18.27], [12.69, 2.19, 19.59], [14.2, 4.43, 20.85], [14.2, 1.7, 22.12], [15.7, 3.96, 23.44], [12.71, 1.22, 24.74], [0.75, 0.98, 2.58], [3.75, 3.73, 3.98], [2.26, 1.46, 5.2], [2.27, 4.15, 6.53], [0.77, 1.9, 7.75], [3.78, 4.56, 9.1], [2.22, 2.34, 10.29], [2.24, 1.76, 15.24], [3.72, 4.08, 16.23], [0.71, 1.28, 17.69], [2.22, 3.53, 18.89], [2.22, 0.82, 20.21], [3.72, 3.07, 21.5], [0.73, 0.37, 22.8], [2.24, 2.54, 24.05], [3.74, 4.78, 25.28], [3.75, 0.97, 2.58], [6.74, 3.72, 4.0], [5.25, 1.46, 5.19], [5.26, 4.14, 6.54], [3.76, 1.86, 7.82], [6.82, 4.58, 9.16], [5.26, 2.34, 10.31], [3.75, 0.09, 11.47], [6.72, 2.5, 12.76], [5.21, 1.72, 15.27], [6.71, 4.04, 16.29], [3.71, 1.28, 17.71], [5.22, 3.53, 18.89], [5.22, 0.82, 20.21], [6.72, 3.07, 21.49], [3.73, 0.38, 22.8], [5.23, 2.54, 24.05], [6.73, 4.78, 25.28], [6.74, 0.98, 2.58], [9.73, 3.72, 3.98], [8.25, 1.46, 5.19], [8.24, 4.14, 6.53], [6.75, 1.89, 7.81], [9.71, 4.61, 9.06], [8.28, 2.4, 10.4], [6.74, 0.04, 11.51], [8.69, 4.48, 12.47], [8.25, 1.77, 15.16], [9.68, 4.05, 16.21], [6.72, 1.28, 17.7], [8.21, 3.54, 18.9], [8.21, 0.82, 20.2], [9.71, 3.07, 21.5], [6.72, 0.38, 22.8], [8.22, 2.54, 24.05], [9.72, 4.78, 25.27], [9.73, 0.98, 2.58], [12.72, 3.72, 3.99], [11.23, 1.46, 5.2], [11.24, 4.14, 6.5], [9.75, 1.87, 7.86], [12.71, 4.54, 9.08], [11.22, 2.36, 10.38], [9.74, 0.23, 11.62], [12.7, 2.57, 12.75], [11.11, 1.8, 15.13], [12.68, 4.03, 16.3], [9.7, 1.3, 17.66], [11.19, 3.53, 18.89], [11.2, 0.82, 20.19], [12.7, 3.07, 21.5], [9.71, 0.38, 22.8], [11.22, 2.54, 24.05], [12.71, 4.78, 25.28], [12.72, 0.98, 2.58], [15.72, 3.73, 4.0], [14.22, 1.46, 5.18], [14.23, 4.15, 6.52], [12.74, 1.85, 7.82], [15.74, 4.55, 9.12], [14.26, 2.33, 10.29], [12.79, 0.07, 11.54], [15.7, 2.51, 12.74], [14.17, 1.73, 15.23], [15.67, 4.06, 16.27], [12.68, 1.28, 17.67], [14.19, 3.53, 18.89], [14.19, 0.83, 20.2], [15.7, 3.07, 21.5], [12.7, 0.38, 22.8], [14.21, 2.54, 24.05], [15.71, 4.78, 25.28], [3.75, 2.53, 12.76]]}, "notes_on_the_results": {"doubts": ["For Al in place of Ti, with one Ti vacancy, at the boundary: the final single point at its highest point along [1-10] is magnetic, which lowers it by 0.10 eV in r²SCAN, and it wasn't relaxed in that state."]}, "run_times": ["search for forms and paths on the learned potential PET-MAD (199 atoms): 4,709 s on 16 vCPUs (AMD EPYC).", "r²SCAN relaxations of forms, paths and saddles in the DFT code, 10 runs (199 atoms): 22 to 199 s each on one H100.", "force constants on the learned potential PET-MAD, from which DFT's optimiser starts, 8 runs (199 atoms): 50 to 379 s each on 8 vCPUs (AMD EPYC, Intel Xeon).", "search for forms and paths on the learned potential PET-MAD, 9 runs (127 to 199 atoms): 4 to 1,164 s each on 8 vCPUs (AMD EPYC, Intel Xeon).", "r²SCAN single point, with a search for lower electronic states, in the DFT code, 16 runs (199 to 200 atoms): 72 to 118 s each on one H100.", "PBEsol stresses of the perfect crystal, for its lattice, in the DFT code (2 atoms): 5 s on 16 vCPUs (AMD EPYC).", "PBEsol single point, with a search for lower electronic states, in the DFT code, 5 runs (199 to 200 atoms): 31 to 55 s each on one H100.", "RPBE stresses of the perfect crystal, for its lattice, in the DFT code (2 atoms): 5 s on 16 vCPUs (AMD EPYC).", "RPBE single point, with a search for lower electronic states, in the DFT code, 5 runs (199 to 200 atoms): 35 to 49 s each on one H100.", "r²SCAN relaxations of forms, paths and saddles in the DFT code, 4 runs (127 atoms): 228 to 724 s each on 8 vCPUs (AMD EPYC).", "r²SCAN single point, with a search for lower electronic states, in the DFT code, 4 runs (127 atoms): 30 to 41 s each on one H200.", "PBEsol single point, with a search for lower electronic states, in the DFT code, 2 runs (127 atoms): 25 to 30 s each on one H200.", "RPBE single point, with a search for lower electronic states, in the DFT code, 2 runs (127 atoms): 19 to 24 s each on one H200.", "r²SCAN single point, with a search for lower electronic states, in the DFT code (128 atoms): 316 s on 16 vCPUs (AMD EPYC).", "PBEsol single point, with a search for lower electronic states, in the DFT code (128 atoms): 151 s on 16 vCPUs (AMD EPYC).", "RPBE single point, with a search for lower electronic states, in the DFT code (128 atoms): 141 s on 16 vCPUs (AMD EPYC)."]}